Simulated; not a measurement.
{"reaction": "PtF6 + SiH3 → PtF5 + SiH3F", "what": "Abstraction in the gas: SiH3 takes F from Pt.", "about": "One reaction of two uncharged molecules in the gas. The first is a precursor for atomic layer or chemical vapour deposition, a fragment of one or the product of its earlier exchanges, and the other a co-reactant, etchant, by-product or radical that it may meet. Such reactions run where doses overlap, and are only analogues of those on a surface. The reaction was listed by rule, so the same pair may react faster in another way, and its molecules may never have been made. Each is taken as a monomer, though some, such as BH3 and many of Al's, dimerise. Formulas show which atoms are joined, and no multiple bonds.", "method": {"program": "PySCF 2.15.1, in Gaussian basis sets with density fitting. Elements beyond Kr have scalar-relativistic core potentials, and lighter ones no relativity.", "search": "The learned potential OrbMol-v2 searched each molecule's shapes, conformers and spins. It sought the path from random guesses with the bonds half made, and by drawing the free molecules together, and followed each saddle down on both sides. Isomers of one complex are taken to interconvert freely.", "structures": "The lowest few forms of each molecule and the lowest path's saddles were relaxed in ωB97X-D3(BJ), in def2-TZVP with def2-SVP on C and H. So were that path's intermediates, and the reactants' complex and the deepest one where the potential binds them by over 34 kJ/mol, in one whole spin. That functional also gave the harmonic vibrations (by finite differences), the dipoles, the Mayer bond orders and the Hirshfeld charges, whose free atoms are spherical, spin-restricted Hartree–Fock ones.", "energies": "Single points on those structures in def2-TZVPD, with no counterpoise correction. ωB97M-V is the main method, and each molecule has the spin that is lowest in it. Open shells are unrestricted, and so is a singlet saddle, pair's complex or molecule with a partly filled d shell, where ωB97X-D3(BJ) finds that lower. Those states were tested for stability only in that functional, from which the others start. The d⁰ molecules of Cr, Ru and Os were tested too, unless a doubt says otherwise, but are taken as open shells only where all four functionals prefer that by 8 kJ/mol or more, since exact exchange favours it. Other singlet molecules are restricted and untested. r²SCAN has no exact exchange, and usually puts barriers too low. Spin–orbit coupling is left out, but for the levels of free O, OH and halogen atoms, which are from separate first-order PBE0 runs in our DFT code.", "CCSD(T)": "On restricted Hartree–Fock orbitals with a frozen core, in def2-TZVPP, plus MP2's change on going to def2-QZVPP. It isn't extrapolated to a complete basis. Transition metals' outer s and p shells, and the d shells of Ga to Br and In to I, are correlated in these valence bases with no counterpoise correction, which overbinds their saddles and complexes (by up to 26 kJ/mol, or 39%, in a few tests in MP2).", "thermal_terms": "Ideal gases at 1 bar, of rigid rotors with unscaled harmonic vibrations, each in one conformer. The entropy of modes under about 100 cm⁻¹ is damped by Grimme's formula. All the methods share these terms."}, "known_errors": ["Against measurements on small molecules, ωB97M-V missed three of our five marks. Its reaction enthalpies are off by 7 kJ/mol on average (8%) in 27 cases with no transition metal, which passed, and by 20 (24%) in 14 with one, which missed. Its 16 rates of abstraction are off threefold on average, which passed. Its 12 other rates are off twentyfold, and their changes between like cases by 106%, which missed. The worst are its only two of transition metals: Ti(NMe2)4 with NH3 is ten million times too slow, for no known reason, and Fe(CO)4 with H2, which changes spin, 20,000 times too fast. Its 20 activation energies are off by 7 kJ/mol (42%), which missed. In that order CCSD(T), which lacks that Ti case, is off by 6%, 16%, elevenfold, eightfold and 21%. Four more cases have no calculated rate. Nearly all the rates are of silanes and germanes, and none is of Mo, W, Ru, Rh or Ir, nor of an exchange between centres, a silylation, an addition to an oxo or a transfer of O.", "In 47 random cases with a rate, most of them small, a separate search from other random starts gave one over ten times higher in 1 (2%), by 300,000 times, and over ten times lower in 2.", "DFT refines only the potential's lowest saddle for a stage, unless that fails. "], "molecules": {"PtF6": {"spin": "triplet", "other_spins_over_it_kJ_mol": {"singlet, as one determinant that mixes spins (⟨S²⟩ is 1.00 in ωB97M-V), so the pure spin's gap can be twice this": {"ωB97M-V": 18.5, "PW6B95-D3(BJ)": 15.6, "PBE0-D3(BJ)": 16.4, "r²SCAN-D4": 15.9}}, "reacting_bonds": ["Pt–F 1.82 Å, order 0.93"], "charges_e": ["Pt +1.05"], "dipole_D": 0.0, "symmetry_number": 24}, "SiH3": {"spin": "doublet", "dipole_D": 0.01, "symmetry_number": 3}, "PtF5": {"spin": "doublet", "charges_e": ["Pt +1.01"], "dipole_D": 1.74, "symmetry_number": 4}, "SiH3F": {"spin": "singlet", "reacting_bonds": ["Si–F 1.61 Å, order 1.06"], "charges_e": ["Si +0.43"], "dipole_D": 1.32, "symmetry_number": 3}}, "reaction_enthalpy_at_298_K_kJ_mol": {"ωB97M-V": -460.2, "PW6B95-D3(BJ)": -430.5, "PBE0-D3(BJ)": -404.6, "r²SCAN-D4": -349.2, "CCSD(T)": -450.1, "range": "111.0 kJ/mol, 26% of their mean size", "signs": "agree"}, "of_which_zero_point_kJ_mol": 7.3, "reaction_entropy_at_298_K_J_mol_K": 23.1, "ωB97M-V_reaction_free_energy_at_1_bar_kJ_mol": {"100 °C": -468.6, "200 °C": -470.4, "300 °C": -472.1, "400 °C": -473.6}, "paths": [{"whole_spin": "doublet", "tries": 264, "path": "The lowest found, which DFT didn't confirm whole, so it has no rate. A lower one may exist.", "stages": [{"no_saddle_in_DFT": "The potential has one between the reactants' complex and the products' complex. DFT converged one from it, but its descents didn't reach those minima.", "electronic_energy_of_the_potentials_saddle_over_the_free_reactants_kJ_mol": {"ωB97M-V": -493.3, "PW6B95-D3(BJ)": -464.7, "PBE0-D3(BJ)": -428.3, "r²SCAN-D4": -388.0, "range": "105.3 kJ/mol, 24% of their mean size", "signs": "agree"}}], "lowest_complexes_found": [{"what": "the products' complex", "enthalpy_over_the_free_reactants_at_298_K_kJ_mol": {"ωB97M-V": -568.1, "PW6B95-D3(BJ)": -532.3, "PBE0-D3(BJ)": -504.5, "r²SCAN-D4": -454.8, "range": "113.3 kJ/mol, 22% of their mean size", "signs": "agree"}, "entropy_at_298_K_J_mol_K": -129.3, "parting": ["Pt–F 2.10 Å, order 0.28"], "forming": ["Si–F 1.69 Å, order 0.76"], "charge_on_the_first_reactants_atoms_e": -0.31, "spin_on_them": 1.0}]}], "doubts": ["An open 5d shell has strong spin–orbit coupling, which is left out, and can move these energies by tens of kJ/mol."], "run_times": ["search over shapes, conformers and spins, with the learned potential OrbMol-v2, 4 runs (4 to 7 atoms): 12 to 31 s each on 4 vCPUs (AMD EPYC, Intel Xeon).", "ωB97X-D3(BJ) relaxations and vibrations, and single points in four functionals, in PySCF, 2 runs (6 to 7 atoms): 1,900 to 4,288 s each on 16 vCPUs (AMD EPYC).", "ωB97X-D3(BJ) relaxations and vibrations, and single points in four functionals, in PySCF, 2 runs (4 to 5 atoms): 22 to 30 s each on 4 vCPUs (AMD EPYC).", "search for a reaction's path, with the learned potential OrbMol-v2, 2 runs (11 atoms): 260 to 617 s each on 16 vCPUs (AMD EPYC).", "ωB97X-D3(BJ) saddle search and vibrations, and single points in four functionals, in PySCF (11 atoms): 6,576 s on 8 vCPUs (AMD EPYC).", "ωB97X-D3(BJ) relaxation of a complex, its vibrations, and single points in four functionals, in PySCF, 2 runs (11 atoms): 1,887 to 2,914 s each on 8 vCPUs (AMD EPYC).", "CCSD(T) in a triple-zeta basis, and MP2 in that and a quadruple-zeta one, in PySCF, 2 runs (6 to 7 atoms): 2,470 to 3,444 s each on 16 vCPUs (AMD EPYC).", "CCSD(T) in a triple-zeta basis, and MP2 in that and a quadruple-zeta one, in PySCF, 2 runs (4 to 5 atoms): 16 to 18 s each on 4 vCPUs (AMD EPYC)."]}